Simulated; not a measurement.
{"series": "Single impacts of Xe at 25 eV on a free sheet of graphene, along the normal", "what_changes": "the aim", "about": "These values are gathered from the members' own records, and the series may have further members that aren't given here. A pair of members is compared in the methods that have both. The methods disagree on it if two put it in opposite orders, each by more than any stated margin, and it's otherwise too close to tell if one is within that margin. Signs are counted likewise. A percentage is null where the mean size is within the margin. Agreement between methods doesn't show that they're right.", "quantities": [{"quantity": "the projectile's greatest depth beneath the host's highest atom, in Å", "methods_and_checks": ["Each value is from one trajectory of a neutral atom into a slab at rest, by Born–Oppenheimer dynamics in VASP in the functional that is named. In r²SCAN this method passed our check against measured scattering and trapping of noble gases on graphite, which doesn't test damage or sputtering."], "members": [{"member": "a point 0.1 Å from the highest C atom", "note": "Its own record lists a doubt.", "r²SCAN": -0.61}, {"member": "point 1 of an evenly scattered sequence", "note": "Its own record lists a doubt.", "r²SCAN": -0.63}]}, {"quantity": "the greatest kinetic energy of any of the slab's atoms, in eV", "methods_and_checks": ["Each value is from one trajectory of a neutral atom into a slab at rest, by Born–Oppenheimer dynamics in VASP in the functional that is named. In r²SCAN this method passed our check against measured scattering and trapping of noble gases on graphite, which doesn't test damage or sputtering."], "members": [{"member": "a point 0.1 Å from the highest C atom", "note": "Its own record lists a doubt.", "r²SCAN": 2.03}, {"member": "point 1 of an evenly scattered sequence", "note": "Its own record lists a doubt.", "r²SCAN": 1.63}]}, {"quantity": "the potential energy at the step with the greatest force on the projectile, in eV", "methods_and_checks": ["Single points in VASP on structures from one r²SCAN trajectory for each member, counted from the slab at rest and the projectile far away. All the methods share those structures, and what an impact leaves is partly chance, so their agreement doesn't make a jump between members a trend. No such energy has been checked against a measurement."], "members": [{"member": "a point 0.1 Å from the highest C atom", "note": "Its own record lists a doubt.", "r²SCAN": 9.02, "r²SCAN+rVV10": 8.77, "PBEsol": 8.09, "RPBE": 9.14}, {"member": "point 1 of an evenly scattered sequence", "note": "Its own record lists a doubt.", "r²SCAN": 9.85, "r²SCAN+rVV10": 9.6, "PBEsol": 8.88, "RPBE": 9.96}], "agreement": {"margin": 0.2, "all methods": {"on_each_member's_sign": {"agree": 2, "disagree": 0}, "on_each_pair's_order": {"agree": 1, "disagree": 0}}, "r²SCAN+rVV10 against r²SCAN": {"on_each_member's_sign": {"agree": 2, "disagree": 0}, "on_each_pair's_order": {"agree": 1, "disagree": 0}, "mean_difference": -0.25, "mean_absolute_difference_as_percent_of_the_mean_size": 2.6, "mean_absolute_difference_in_changes_between_members_as_percent_of_their_mean_size": 0.0}, "PBEsol against r²SCAN": {"on_each_member's_sign": {"agree": 2, "disagree": 0}, "on_each_pair's_order": {"agree": 1, "disagree": 0}, "mean_difference": -0.95, "mean_absolute_difference_as_percent_of_the_mean_size": 10.1, "mean_absolute_difference_in_changes_between_members_as_percent_of_their_mean_size": 4.8}, "RPBE against r²SCAN": {"on_each_member's_sign": {"agree": 2, "disagree": 0}, "on_each_pair's_order": {"agree": 1, "disagree": 0}, "mean_difference": 0.115, "mean_absolute_difference_as_percent_of_the_mean_size": 1.2, "mean_absolute_difference_in_changes_between_members_as_percent_of_their_mean_size": 1.2}}}]}